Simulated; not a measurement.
{"formula": "Mg6ZrO8", "space_group": "Fm-3m", "property": "orbital make-up of the electronic states", "method": {"name": "r²SCAN, with Löwdin's projections of the states", "program": "our DFT code", "known_error": "In our tests on 61 crystals, our DFT code and VASP agreed within 0.05 eV on a centre and 1 point on a share nine times in ten, but another choice of orbitals often changes a share by 10 to 60% of itself, and typically moves a centre by 0.1 eV, or by 0.3 for an early metal's d and 0.7 for a metal's p."}, "notes": ["Our DFT code projects the states on free atoms' orbitals, made orthogonal by Löwdin's method, and our own script averages over energy, so counts and shares are approximate.", "A shell's centre is the mean energy of the middle 80% of its filled states, over all its element's atoms, and its marks are the means around their 10% and 90% points. Its count includes its share of the bonds, so a formally empty shell has one too.", "What a shell has below the lowest energy that is counted, as in the 2s bands of N, O and F, is left out, so its count can be short.", "Energies are from the valence-band top, and states are counted down to −12 eV. A shell may have gaps between its marks, so its centre is a mean and needn't be a level. Weight in a distant band can pull a mark far out, and the centre too.", "The shares of the highest filled and the lowest empty state are means over any states that are degenerate with them. Those within 0.3 eV can differ, since a flatter band nearby can outweigh that state.", "The remaining notes are on the crystal's structure and ground state.", "The gap in r²SCAN is typically 20 to 30% too narrow, by our tests."], "caution": "Some of these results are doubtful; see the notes after them.", "structure": {"cell": {"a": 8.577}, "sites": [["Mg", "24d", 0, 0.25, 0.25], ["Zr", "4a", 0, 0, 0], ["O", "8c", 0.25, 0.25, 0.25], ["O", "24e", 0.2404, 0, 0]], "relaxed_in": "r²SCAN", "starting_structure": "a guess, made by putting other elements into a structure that a learned potential had relaxed, and scaling its cell"}, "values": {"filled_shells": {"Zr 4d": {"electrons_per_atom": 1.9, "centre_eV": -3.2, "lower_mark_eV": -4.5, "upper_mark_eV": -1.7}, "O 2p": {"electrons_per_atom": 5.3, "centre_eV": -1.88, "lower_mark_eV": -3.8, "upper_mark_eV": -0.5}}, "shares_within_0.3_eV_of_the_valence_band_top_percent": {"O 2p": 97, "the rest": 3}, "shares_within_0.3_eV_of_the_conduction_band_bottom_percent": {"Zr 4d": 13, "O 2p": 4, "the rest": 82}, "shares_of_the_highest_filled_state_percent": {"O 2p": 97, "the rest": 3}, "shares_of_the_lowest_empty_state_percent": {"the rest": 100}}, "ground_state": {"method": "r²SCAN", "program": "our DFT code", "energy_above_hull_meV_per_atom": 139, "magnetic_order": "none"}, "notes_on_the_results": {"notes": ["The rest of the states lies in shells that aren't named, such as most elements' outer s, or in no orbital, as between the atoms. At the conduction-band bottom it is so large that the named shells are a poor description. Most metals' empty p shells aren't projected on, so their neighbours' counts and shares take in part of that weight."]}, "run_times": {"this_property": ["Our DFT code, r²SCAN single point with density of states (15 atoms, 5×5×5 k-mesh, 11×11×11 k-mesh for the density of states): 6 s on 16 vCPUs (AMD EPYC)."]}}